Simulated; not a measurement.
{"material": "amorphous Si₄₂Al₃₀Mg₁₅Y₁₃ oxynitride with 21% N", "family": "silicate, aluminate and oxynitride glasses", "design": {"Al": 30, "Mg": 15, "Sr": 0, "La": 0, "Y": 13, "Sc": 0, "Ta": 0, "Ti": 0, "nitrogen": 21}, "nominal_atomic_percent": {"Si": 16.94, "Al": 12.1, "Mg": 6.05, "Y": 5.24, "O": 47.14, "N": 12.53}, "method": "One small cell of this glass, which a learned potential quenched from the melt. r²SCAN in the DFT code relaxed the atoms without spin, in a cell whose volume the potential had set, and HSE06 was run on the result. A gap lies between a cell's highest filled and lowest empty levels at Γ, so tail and defect states count. The formation energy is from the elements' crystals and O₂ and N₂ molecules, with no correction. The quench is many orders of magnitude faster than any real melt's, and the glass has no hydrogen or pores, so a deposited film may be denser or lighter. This composition may crystallise, unmix or lose nitrogen when it is really melted.", "check_against_measurements": "None of these values has been checked against measurements.", "atoms_in_the_cell": {"Al": 10, "Mg": 5, "N": 10, "O": 39, "Si": 14, "Y": 4}, "shows_crystalline_order": false, "formation_energy_ev_per_atom": -2.703, "r2scan_gap_ev": 3.605, "hse06_gap_ev": 4.5, "relaxation": {"converged": true, "steps": 6, "energy_change_ev": -0.082, "largest_force_left_ev_per_angstrom": 0.028}, "structure_from_the_learned_potential": {"cubic_cell_side_angstrom": 10.052, "positions_angstrom": {"Al": [[5.283, 6.748, 8.318], [1.608, 5.178, 8.564], [5.615, 2.177, 2.171], [3.118, 3.182, 2.879], [8.987, 5.077, 0.406], [4.266, 10.026, 3.236], [6.87, 7.304, 0.78], [0.413, 9.653, 3.042], [2.25, 4.67, 5.508], [4.011, 2.043, 5.78]], "Mg": [[7.381, 3.853, 4.783], [6.54, 4.022, 8.249], [2.346, 8.949, 0.702], [8.085, 7.013, 3.269], [0.486, 6.965, 5.06]], "N": [[7.719, 2.22, 8.247], [9.801, 5.304, 2.091], [9.175, 3.116, 4.223], [4.981, 5.07, 8.886], [4.364, 4.001, 1.557], [0.07, 7.831, 3.259], [8.861, 0.379, 3.486], [2.559, 1.408, 6.8], [6.226, 1.673, 0.549], [2.688, 6.533, 5.454]], "O": [[6.092, 0.131, 7.499], [9.735, 9.645, 9.131], [6.546, 6.889, 7.005], [5.746, 7.854, 9.628], [7.481, 8.589, 1.83], [6.205, 3.598, 3.213], [9.975, 4.899, 8.975], [1.684, 0.196, 4.203], [7.134, 8.54, 4.337], [9.221, 6.958, 6.598], [8.267, 6.652, 10.024], [7.629, 5.836, 4.729], [7.588, 1.588, 5.636], [1.666, 4.209, 7.092], [5.494, 2.619, 6.657], [4.131, 7.828, 7.367], [0.932, 0.168, 1.365], [9.008, 1.721, 0.568], [1.018, 7.404, 0.638], [4.024, 9.345, 1.581], [2.383, 6.607, 2.692], [3.954, 1.681, 2.698], [6.117, 0.54, 3.011], [2.503, 4.821, 9.938], [3.297, 3.412, 4.758], [4.581, 5.688, 3.703], [6.467, 6.06, 1.974], [0.803, 5.023, 4.557], [2.964, 0.051, 9.172], [4.468, 0.53, 5.014], [0.036, 1.117, 5.94], [1.428, 3.254, 2.672], [1.759, 6.858, 7.998], [1.659, 8.872, 6.431], [1.02, 1.82, 9.083], [7.7, 3.929, 0.137], [4.143, 8.304, 4.037], [7.9, 4.568, 6.856], [3.616, 2.6, 9.184]], "Si": [[0.134, 0.778, 0.045], [0.798, 6.76, 2.139], [6.723, 1.562, 7.06], [7.418, 9.614, 3.129], [0.194, 4.085, 3.317], [8.98, 1.529, 4.693], [7.838, 6.131, 6.31], [1.562, 0.391, 5.822], [7.619, 2.289, 9.966], [5.437, 4.921, 2.526], [3.444, 6.846, 3.912], [2.577, 1.502, 8.52], [3.961, 4.147, 9.881], [2.626, 7.568, 6.811]], "Y": [[5.583, 8.831, 5.806], [9.778, 7.592, 8.765], [9.697, 3.136, 7.411], [5.111, 10.005, 9.808]]}}, "structure_relaxed_by_dft": {"cubic_cell_side_angstrom": 10.052, "positions_angstrom": {"Al": [[5.277, 6.737, 8.321], [1.593, 5.16, 8.567], [5.62, 2.18, 2.153], [3.124, 3.168, 2.864], [8.985, 5.061, 0.418], [4.286, 10.025, 3.228], [6.872, 7.301, 0.781], [0.409, 9.653, 3.053], [2.256, 4.671, 5.51], [4.025, 2.044, 5.792]], "Mg": [[7.389, 3.857, 4.773], [6.5, 3.999, 8.226], [2.34, 8.958, 0.7], [8.094, 7.008, 3.248], [0.467, 6.966, 5.069]], "N": [[7.733, 2.221, 8.247], [9.806, 5.306, 2.102], [9.196, 3.127, 4.244], [4.956, 5.06, 8.872], [4.372, 3.993, 1.544], [0.078, 7.829, 3.256], [8.86, 0.385, 3.484], [2.576, 1.407, 6.808], [6.218, 1.673, 0.524], [2.687, 6.53, 5.452]], "O": [[6.102, 0.13, 7.471], [9.701, 9.65, 9.176], [6.534, 6.873, 6.993], [5.773, 7.852, 9.609], [7.487, 8.577, 1.84], [6.213, 3.609, 3.21], [9.956, 4.899, 8.961], [1.676, 0.205, 4.219], [7.137, 8.549, 4.348], [9.205, 6.948, 6.611], [8.274, 6.645, 10.026], [7.672, 5.838, 4.722], [7.591, 1.634, 5.626], [1.648, 4.216, 7.083], [5.501, 2.62, 6.685], [4.122, 7.842, 7.385], [0.929, 0.165, 1.378], [9.01, 1.746, 0.604], [1.015, 7.405, 0.64], [4.02, 9.336, 1.576], [2.397, 6.601, 2.684], [3.966, 1.676, 2.68], [6.127, 0.539, 2.995], [2.468, 4.803, 9.956], [3.301, 3.409, 4.759], [4.601, 5.706, 3.697], [6.486, 6.046, 1.965], [0.828, 5.035, 4.538], [2.954, 0.045, 9.184], [4.491, 0.544, 5.007], [0.033, 1.112, 5.956], [1.434, 3.246, 2.676], [1.758, 6.845, 8.002], [1.667, 8.869, 6.436], [1.016, 1.808, 9.087], [7.688, 3.929, 0.14], [4.136, 8.311, 4.036], [7.867, 4.57, 6.849], [3.617, 2.597, 9.176]], "Si": [[0.131, 0.791, 0.072], [0.803, 6.758, 2.141], [6.737, 1.558, 7.059], [7.417, 9.611, 3.133], [0.214, 4.091, 3.314], [8.986, 1.532, 4.692], [7.831, 6.13, 6.302], [1.567, 0.395, 5.837], [7.621, 2.294, 9.973], [5.439, 4.922, 2.513], [3.45, 6.852, 3.903], [2.573, 1.494, 8.534], [3.934, 4.154, 9.884], [2.623, 7.56, 6.82]], "Y": [[5.572, 8.819, 5.809], [9.774, 7.612, 8.783], [9.657, 3.173, 7.352], [5.103, 9.988, 9.808]]}}, "run_times": ["a learned potential's quench at 7 K/ps in LAMMPS, 4 melts to a run, 4 runs (397 to 402 atoms): 3,281 to 5,429 s each on 4 vCPUs (AMD EPYC, Intel Xeon).", "a learned potential's quench of 6 small cells in LAMMPS (82 atoms): 214 s on 4 vCPUs (AMD EPYC).", "r²SCAN relaxation, 6 runs (79 to 82 atoms): 26 to 56 s each on 16 vCPUs (AMD EPYC, Intel Xeon).", "r²SCAN single point, 6 runs (79 to 82 atoms): 7 to 9 s each on 16 vCPUs (Intel Xeon).", "HSE06 single point, 6 runs (79 to 82 atoms): 19 to 29 s each on 16 vCPUs (Intel Xeon)."]}